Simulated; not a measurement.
{"formula": "LaZn3N3", "space_group": "P6_3/mmc", "property": "elastic stiffness", "method": {"name": "r²SCAN, from the stresses under strains of about 1% with the atoms relaxed, at 0 K", "program": "dft", "known_error": "In our tests of r²SCAN on semiconductors and insulators without moments, the bulk modulus was typically 6% from the measured one (167 crystals), and the shear modulus 4%, mostly too high (57)."}, "notes": ["The constants are the independent ones, in Voigt's notation, with x along a and y in the plane of a and b.", "The first three moduli are a polycrystal's, as Hill's means of Reuss's and Voigt's bounds, and they give the sound speeds and the Debye temperature. The hydrostatic bulk modulus is a single crystal's, in the limit of zero pressure. The minimum conductivity is Cahill's estimate of what vibrations alone would carry in the same solid fully disordered, at high temperature, and isn't the crystal's.", "An elastically stable crystal can still have unstable vibrations."], "values": {"bulk_modulus_GPa": 138, "shear_modulus_GPa": 73.5, "young_modulus_GPa": 187, "poisson_ratio": 0.27, "elastically_stable": true, "elastic_constants_GPa": {"C11": 232, "C12": 96.3, "C13": 76.0, "C33": 278, "C44": 69.1}, "density_g_per_cm3": 6.72, "hydrostatic_bulk_modulus_GPa": 137, "bulk_modulus_bounds_GPa": [137, 138], "shear_modulus_bounds_GPa": [72.8, 74.2], "universal_anisotropy_index": 0.1, "bulk_over_shear_modulus": 1.87, "young_moduli_along_x_y_z_GPa": [184, 184, 243], "linear_compressibilities_along_x_y_z_per_TPa": [2.53, 2.53, 2.21], "longitudinal_sound_speed_km_per_s": 5.92, "transverse_sound_speed_km_per_s": 3.31, "mean_sound_speed_km_per_s": 3.68, "debye_temperature_K": 462, "minimum_lattice_thermal_conductivity_W_per_m_K": 1.2}, "structure": {"cell": {"a": 3.494, "c": 17.623}, "sites": [["La", "2a", 0, 0, 0], ["Zn", "2c", "1/3", "2/3", 0.25], ["Zn", "4f", "1/3", "2/3", 0.6367], ["N", "2d", "1/3", "2/3", 0.75], ["N", "4f", "1/3", "2/3", 0.0876]], "relaxed_in": "r²SCAN", "starting_structure": "a guess, made by putting other elements into a structure that a learned potential had relaxed, and scaling its cell"}, "ground_state": {"method": "r²SCAN", "program": "dft", "energy_above_hull_meV_per_atom": 14, "magnetic_order": "none"}, "notes_on_the_results": {"notes": ["The remaining notes are on the crystal's structure and ground state.", "At its size, the gap in r²SCAN is typically 20 to 40% too narrow, by our tests, and can be under half the real one."]}, "run_times": {"this_property": ["r²SCAN relaxation in a fixed cell for the elastic constants, 2 runs (14 atoms, 162 k-points, 3 steps): 18 s each on 4 vCPUs (AMD EPYC).", "r²SCAN relaxation in a fixed cell for the elastic constants, 2 runs (14 atoms, 162 k-points): 9 s (4 steps) and 18 s (5 steps) on 16 vCPUs (AMD EPYC).", "Together these used 9.6 vCPU-minutes."]}}